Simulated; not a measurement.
{"formula": "Ga7Se10", "space_group": "R32", "property": "orbital make-up of the electronic states", "method": {"name": "r²SCAN+rVV10, with Löwdin's projections of the states", "program": "our DFT code", "known_error": "In our tests on 61 crystals, our DFT code and VASP agreed within 0.05 eV on a centre and 1 point on a share nine times in ten, but another choice of orbitals often changes a share by 10 to 60% of itself, and typically moves a centre by 0.1 eV, or by 0.3 for an early metal's d and 0.7 for a metal's p."}, "notes": ["Our DFT code projects the states on free atoms' orbitals, made orthogonal by Löwdin's method, and our own script averages over energy, so counts and shares are approximate.", "A shell's centre is the mean energy of the middle 80% of its filled states, over all its element's atoms, and its marks are the means around their 10% and 90% points. Its count includes its share of the bonds, so a formally empty shell has one too.", "Energies are from the valence-band top, and states are counted down to −17 eV. A shell may have gaps between its marks, so its centre is a mean and needn't be a level. Weight in a distant band can pull a mark far out, and the centre too.", "The shares of the highest filled and the lowest empty state are means over any states that are degenerate with them. Those within 0.3 eV can differ, since a flatter band nearby can outweigh that state.", "The rest of the states lies in shells that aren't named, such as most elements' outer s, or in no orbital, as between the atoms.", "These states are calculated without spin–orbit coupling, which would split Se 4p.", "The remaining notes are on the crystal's structure and ground state.", "The gap in r²SCAN+rVV10 is typically 20 to 30% too narrow, by our tests."], "structure": {"cell": {"a": 13.298, "c": 16.694}, "sites": [["Ga", "6c", 0, 0, 0.0733], ["Ga", "18f", 0.0047, 0.4179, 0.7494], ["Ga", "18f", 0.0794, 0.1938, 0.2713], ["Se", "6c", 0, 0, 0.3306], ["Se", "9d", 0.5861, 0, 0], ["Se", "9e", 0.1749, 0, 0.5], ["Se", "18f", 0.0311, 0.465, 0.393], ["Se", "18f", 0.0557, 0.8648, 0.1311]], "relaxed_in": "r²SCAN+rVV10", "starting_structure": "a guess, made by putting other elements into another crystal's structure, and relaxing or resizing it with learned potentials"}, "values": {"filled_shells": {"Ga 4s": {"electrons_per_atom": 1.0, "centre_eV": -7.08, "lower_mark_eV": -13.5, "upper_mark_eV": -4.0}, "Ga 4p": {"electrons_per_atom": 1.7, "centre_eV": null, "lower_mark_eV": null, "upper_mark_eV": -1.7}, "Se 4p": {"electrons_per_atom": 4.4, "centre_eV": -2.7, "lower_mark_eV": -6.0, "upper_mark_eV": -0.8}}, "shares_within_0.3_eV_of_the_valence_band_top_percent": {"Se 4p": 96, "Ga 4p": 2, "the rest": 2}, "shares_within_0.3_eV_of_the_conduction_band_bottom_percent": {"Ga 4s": 36, "Se 4p": 33, "Ga 4p": 18, "the rest": 13}, "shares_of_the_highest_filled_state_percent": {"Se 4p": 97, "Ga 4p": 2, "the rest": 1}, "shares_of_the_lowest_empty_state_percent": {"Ga 4s": 46, "Se 4p": 31, "Ga 4p": 5, "the rest": 18}}, "ground_state": {"method": "r²SCAN+rVV10", "program": "our DFT code", "energy_above_hull_meV_per_atom": 3, "magnetic_order": "none"}, "notes_on_the_results": {"notes": ["Part of Ga 4p lies far down, among the s bands, which pull its lower mark down to −13.4 eV, and can pull its centre too, which comes out at −5.60 eV, so neither is given as a value."]}, "run_times": {"this_property": ["Our DFT code, r²SCAN+rVV10 single point with density of states (34 atoms, 3×3×3 k-mesh, 6×6×6 k-mesh for the density of states): 2.6 min on 16 vCPUs (AMD EPYC)."]}}